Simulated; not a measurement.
{"capacitor": "A film of polar (Pca2₁) Hf₀.₅Zr₀.₅O₂ (001), 8 cation planes thick, at the polar bulk's lattice, between Rh(110) electrodes, polarised upwards, with one O moved from the film's outermost layer into the electrode at the bottom face", "model": "It's a periodic stack at 0 K, which starts as one domain with abrupt, coherent interfaces, though the search may move their outermost anions. One slab of the electrode joins the film's top to the next image's bottom, which shorts the capacitor. The cell's area is 79.2 Å², each plane has 6 of the film's cations, and the electrodes are strained onto it. The alloy is one ordered arrangement, with the same composition in every layer, so its gap can differ from a random alloy's. Unless a change is named, the film starts stoichiometric, with each face ending in half of a plane of O, one for each outermost cation. Polarisation is counted from the cubic fluorite's, with every O kept between its two planes of cations.", "method": "Plane-wave PAW DFT in VASP 6.6.1 at 520 eV, with 2 irreducible k-points, Gaussian smearing of 0.15 eV and no spin. For each face the learned potential PET-MAD proposed structures, from a basin-hopping search of the registry and the outermost atoms' places, at one orientation of the electrode. Where it found several low ones, they were ranked by three DFT steps each, in a film of 6 cation planes whose middle was held as in the bulk. The whole stack's atoms and its third cell vector were then relaxed in r²SCAN+rVV10, with PET-MAD proposing the steps. Every other method is a single point on that structure. In that relaxed stack PET-MAD tried 18 anions to take and 24 places for the atom. After three DFT steps its best starts had 0.00 eV, 0.50 eV, -0.11 eV (where the defect left its sort of site), -0.29 eV (where the defect left its sort of site), 0.87 eV and 0.87 eV over the one that was relaxed in r²SCAN+rVV10, as a neutral cell. The defect repeats every 79 Å² (1.3×10¹⁴ cm⁻²), with its nearest image 5.2 Å away. A defect can trade electrons with the electrodes, and a charged one is then a sheet of charge, which can cost more than a dilute one would. No atom enters or leaves the cell. Where atoms took each other's sites, the defect is given where it ended. The emptied site is carried with the cation planes beside it. The bands' shifts are those of the electrostatic potential at the cations. A barrier is the distance from the Fermi level to the film's band edge, extrapolated to its outermost cations along the straight line of the electrostatic potential at its middle's atoms, whose slope is the field. In a polar (001) fluorite that line is fitted with a tail from each face, which falls to 31% a plane, so its field is the one that the middle would have without the faces' distortions. r²SCAN+rVV10's edges are those of a crystal that repeats the film's middle, on a Γ-centred mesh and without spin–orbit coupling. A layer's offset is null where it lacks a fifth or more of the bulk's anions. The outermost layer has the O on both sides of the outermost cations.", "known_errors": "Against measurements of which electrode takes more oxygen from Hf₀.₅Zr₀.₅O₂, three of four pairs are in the right order, which just misses our mark. TiN rightly comes before RuO₂, Mo and Pt, but W wrongly comes after Pt, by 0.3 eV (9%). Faces of nearly the same energy can have very different barriers, and the search can miss a lower one. Between HfO₂, Hf₀.₅Zr₀.₅O₂ and ZrO₂ on one electrode, beyond the usual shift between those films, 30% of the barriers differed by over 0.25 eV (14% of their mean), and the worst by 2.5 eV, which can reverse the change on switching. So such a difference may come from the face that was found, and not from the film or electrode.", "numerical_checks": "The relaxation took 9 DFT points, and left a largest force of 0.022 eV/Å. A single point with spin ended with no moment over 0.05 µB.", "doubts": ["Some of these results are doubtful; see the notes after them."], "the_film's_bulk": {"lattice": "stress-free", "atoms_in_its_cell": 12, "that_cell's_r²SCAN+rVV10_edges_A": [5.245, 5.035, 5.057], "angles_deg": [90.0, 90.0, 90.0], "gaps_eV": {"r²SCAN+rVV10": 4.59, "PBEsol": 4.03, "LDA": 3.97, "RPBE": 4.14, "TASK": 5.33, "HSE06": 5.75}, "the_polar_phase's_r²SCAN+rVV10_polarisation_across_the_film_uC_per_cm2": 54.7, "its_PBEsol_optical_permittivity": 5.22}, "the_electrodes": {"crystal": "fcc Rh", "face": "Rh(110)", "r²SCAN+rVV10_bulk_a_b_c_A": [3.795, 3.795, 3.795], "principal_strains_to_fit_the_film_percent": [-0.5, -2.3], "atomic_planes": 7, "atoms_in_its_first_plane": {"Rh": 8}}, "energy_to_make_it_eV": {"r²SCAN+rVV10": 2.96, "PBEsol": 3.02, "LDA": 2.85, "RPBE": 3.4, "the_methods_agree_in_sign": "yes", "PBEsol_on_a_finer_k-mesh": 2.96}, "without_the_defect": {"outcome": "It stays polar, with 107% of the bulk's polarisation across its middle.", "r²SCAN+rVV10_barriers_at_the_bottom_and_top_eV": {"for_electrons": [2.28, 2.67], "for_holes": [2.33, 1.93]}, "r²SCAN+rVV10_upward_field_MV_per_cm": 2.3}, "r²SCAN+rVV10_surroundings": {"the_emptied_site": {"height_above_the_bottom_cation_plane_A": -1.12, "its_nearest_atoms_before_A": "Rh 1.96; Hf 2.02; Zr 2.12; O 2.47; O 2.62; O 2.63; O 2.93", "and_after_A": "Rh 1.87; Hf 2.08; O 2.17; Rh 2.17; Zr 2.19; O 2.35; O 2.90; O 2.91"}, "the_moved_or_added_atom": {"height_above_the_bottom_cation_plane_A": -3.84, "its_nearest_atoms_A": "Rh 1.96; Rh 1.96; Rh 1.96; Rh 2.01", "Bader_charge_e": -0.83, "depth_past_the_electrode's_first_plane_of_metal_A": 1.13}, "electrons_that_the_electrode's_own_atoms_gain_at_the_bottom_and_top_by_Bader": [0.0, 0.05], "how_those_atoms_are_counted": "Some like atoms of neighbouring planes overlap in height. ", "cation_planes_from_the_bottom": {"height_A": [0.0, 2.51, 5.04, 7.56, 10.09, 12.6, 15.1, 17.51], "cations'_offset_above_their_layer's_anions_A": [null, 0.31, 0.31, 0.32, 0.32, 0.33, 0.35, null], "that_offset_in_the_bulk_A": [0.29, 0.29, 0.29, 0.29, 0.29, 0.29, 0.29, 0.29], "states_at_the_Fermi_level_per_eV_and_cation": [0.056, 0.004, 0.00021, 1.8e-05, 3.4e-05, 0.00047, 0.0056, 0.09], "cations'_mean_Bader_charge_e": [2.54, 2.67, 2.67, 2.67, 2.67, 2.67, 2.67, 2.44], "that_offset_without_the_defect_A": [null, 0.3, 0.31, 0.31, 0.31, 0.32, 0.34, null], "the_defect's_shift_of_the_bands_against_the_Fermi_level_eV": [-0.19, -0.13, -0.12, -0.09, -0.07, -0.05, -0.04, -0.02]}}, "r²SCAN+rVV10_structure": {"formula": "O96Hf24Zr24Rh56", "cell_A": [[5.245, 0.0, 0.0], [0.005, 15.105, 0.0], [-1.82, 0.083, 30.602]], "only_these_atoms_are_printed": "those within 4.5 Å of the defect", "the_emptied_site_x_y_z_A": [1.13, 13.96, -1.12], "atoms_x_y_z_A": "Rh 1.10 1.84 -8.22; Rh 5.04 3.73 -6.88; Rh 2.43 3.73 -6.88; Rh 2.43 15.09 -6.80; Rh 5.03 15.09 -6.79; Rh 1.15 1.88 -5.56; Rh 3.70 13.24 -5.46; Rh 1.09 13.26 -5.40; Rh 3.76 1.76 -5.35; Rh 5.05 3.78 -4.24; Rh 2.45 3.75 -4.22; Rh 5.02 11.28 -4.21; Rh 2.37 11.27 -4.20; O 1.18 0.85 -3.84; Rh 4.76 14.93 -3.69; Rh 3.69 12.79 -2.65; Rh 3.82 2.16 -2.63; Rh 1.02 12.82 -2.60; Rh 2.36 15.04 -2.56; Rh 1.13 2.28 -2.50; O 1.11 3.96 -1.31; O 3.47 14.16 -1.15; Zr 2.46 2.75 -0.06; Hf 5.01 0.01 -0.05; Zr 2.47 12.63 -0.02; Hf 5.08 9.85 0.07; O 0.71 11.67 0.59; O 0.73 1.65 0.64; O 3.39 1.02 0.66; O 3.36 10.99 0.68; O 1.36 14.12 1.02; O 4.04 13.68 1.18; Zr 2.79 15.07 2.44; Hf 0.16 12.68 2.44"}, "notes_on_the_results": {"doubts": ["Atoms near the defect ended up to 1.5 Å from their sites, so the energy includes their moving, and it may be spread over several sites."]}, "run_times": ["r²SCAN+rVV10 relaxation of the film's bulk crystal in VASP (12 atoms): 974 s on 32 vCPUs (AMD EPYC).", "r²SCAN+rVV10, PBEsol, LDA, RPBE, TASK band edges of the film's bulk crystal in VASP (12 atoms): 110 s on 32 vCPUs (AMD EPYC).", "HSE06 band edges of the film's bulk crystal in VASP (12 atoms): 2,856 s on 32 vCPUs (AMD EPYC).", "r²SCAN+rVV10 Berry phases and PBEsol optical permittivity of the film's bulk crystal in VASP (12 atoms): 1,084 s on 32 vCPUs (AMD EPYC).", "r²SCAN+rVV10 relaxation of an electrode's bulk crystal in VASP (4 atoms): 387 s on 16 vCPUs (AMD EPYC).", "search for an interface's structure with the learned potential PET-MAD, 2 runs (128 atoms): 741 to 1,016 s each on 32 vCPUs (AMD EPYC).", "first relaxation of a capacitor with the learned potential PET-MAD, 8 runs (164 to 200 atoms): 18 to 25 s each on 8 vCPUs (AMD EPYC, Intel Xeon).", "r²SCAN+rVV10 relaxation of a capacitor in VASP, with steps from PET-MAD, 15 runs (164 to 200 atoms): 1,816 to 10,777 s each on 32 vCPUs (AMD EPYC, Intel Xeon).", "search for a defect's site with the learned potential PET-MAD, 3 runs (200 atoms): 347 to 456 s each on 32 vCPUs (AMD EPYC, Intel Xeon).", "r²SCAN+rVV10 single point of a capacitor in VASP, with Bader charges by critic2, 2 runs (200 atoms): 1,982 to 2,337 s each on 32 vCPUs (Intel Xeon).", "PBEsol, LDA, RPBE single points of a capacitor in VASP, 2 runs (200 atoms): 1,959 to 1,972 s each on 32 vCPUs (Intel Xeon).", "PBEsol single point of a capacitor in VASP, 2 runs (200 atoms): 1,130 to 2,200 s each on 32 vCPUs (AMD EPYC, Intel Xeon).", "r²SCAN+rVV10 single point of a capacitor with spin in VASP, 2 runs (200 atoms): 3,892 to 4,934 s each on 32 vCPUs (AMD EPYC, Intel Xeon).", "TASK single point of a capacitor in VASP (200 atoms): 2,529 s on 32 vCPUs (AMD EPYC).", "r²SCAN+rVV10 band edges and Berry phase of a crystal that repeats the film's middle in VASP (12 atoms): 90 s on 32 vCPUs (AMD EPYC)."]}